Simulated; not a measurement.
{"series": "Adsorption of the compounds MCl5 on α-cristobalite SiO₂(101) with 4.9 F per nm²", "what_changes": "the central atom M", "about": "These values are gathered from the members' own records, and the series may have further members that aren't given here. A pair of members is compared in the methods that have both. The methods disagree on it if two put it in opposite orders, each by more than any stated margin, and it's otherwise too close to tell if one is within that margin. Signs are counted likewise. A percentage is null where the mean size is within the margin. Agreement between methods doesn't show that they're right.", "quantities": [{"quantity": "adsorption energy, in eV", "methods_and_checks": ["Plane-wave PAW DFT, with one adsorbate in a periodic slab's cell. A learned potential proposed the poses, r²SCAN+rVV10 relaxed the best, and the other functionals took its lowest structure, which they relaxed again on metals and left as it was elsewhere, so another form may be lower in them. Each value is for the lowest structure found in which the adsorbate stays whole, counted from the clean slab and the free adsorbate, and is negative for binding. A member that reacted in every start, or in effect in its lowest structure, is missing. Reactions weren't searched for and no barrier was calculated, so a member with no remark on a lower product may be only metastable too. Members can also differ in their cell, as each one's coverage shows, and unlike surfaces in their slab's thickness and in how fully they're ended."], "members": [{"member": "MoCl5", "note": "0.6 per nm²; Mo partly bonded to the surface's F at 2.74 Å; its class is unchecked against measurements", "r²SCAN+rVV10": -0.51, "rev-vdW-DF2": -0.37, "RPBE-D3": -0.39, "HSE06-D3": -0.59, "ωB97M-V": -0.56}, {"member": "TaCl5", "note": "0.6 per nm²; Ta bonded to the surface's F at 2.50 Å; its class is unchecked against measurements", "r²SCAN+rVV10": -0.58, "rev-vdW-DF2": -0.41, "RPBE-D3": -0.38, "HSE06-D3": -0.64, "ωB97M-V": -0.61}, {"member": "WCl5", "note": "0.6 per nm²; W bonded to the surface's F at 2.53 Å; its class is unchecked against measurements", "r²SCAN+rVV10": -0.5, "rev-vdW-DF2": -0.33, "RPBE-D3": -0.34, "HSE06-D3": -0.56, "ωB97M-V": -0.51}], "agreement": {"margin": 0.05, "all methods": {"on_each_member's_sign": {"agree": 3, "disagree": 0}, "on_each_pair's_order": {"agree": 0, "disagree": 0, "too_close_to_tell": 3}}, "rev-vdW-DF2 against r²SCAN+rVV10": {"on_each_member's_sign": {"agree": 3, "disagree": 0}, "on_each_pair's_order": {"agree": 1, "disagree": 0, "too_close_to_tell": 2}, "mean_difference": 0.16, "mean_absolute_difference_as_percent_of_the_mean_size": 30.2, "mean_absolute_difference_in_changes_between_members_as_percent_of_their_mean_size": 37.5}, "RPBE-D3 against r²SCAN+rVV10": {"on_each_member's_sign": {"agree": 3, "disagree": 0}, "on_each_pair's_order": {"agree": 0, "disagree": 0, "too_close_to_tell": 3}, "mean_difference": 0.16, "mean_absolute_difference_as_percent_of_the_mean_size": 30.2, "mean_absolute_difference_in_changes_between_members_as_percent_of_their_mean_size": 100.0}, "HSE06-D3 against r²SCAN+rVV10": {"on_each_member's_sign": {"agree": 3, "disagree": 0}, "on_each_pair's_order": {"agree": 1, "disagree": 0, "too_close_to_tell": 2}, "mean_difference": -0.0667, "mean_absolute_difference_as_percent_of_the_mean_size": 12.6, "mean_absolute_difference_in_changes_between_members_as_percent_of_their_mean_size": 25.0}, "ωB97M-V against r²SCAN+rVV10": {"on_each_member's_sign": {"agree": 3, "disagree": 0}, "on_each_pair's_order": {"agree": 1, "disagree": 0, "too_close_to_tell": 2}, "mean_difference": -0.03, "mean_absolute_difference_as_percent_of_the_mean_size": 5.7, "mean_absolute_difference_in_changes_between_members_as_percent_of_their_mean_size": 50.0}}}]}